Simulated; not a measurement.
{"formula": "RbSi3BO8", "space_group": "C2", "property": "effective masses", "method": {"name": "r²SCAN without spin–orbit coupling or phonons, as the bare bands' conductivity masses, averaged over each edge's carriers at 300 K", "program": "The DFT code and BoltzTraP2 26.3.1", "known_error": "We have no test on bands as narrow as its holes', whose masses depend strongly on the functional, and whose real carriers often hop as small polarons, while in our tests the electrons' masses of 12 semiconductors were 8% off HSE06's."}, "notes": ["A carrier's mass is the harmonic mean over directions.", "The distance to the next band is the least at one k-point, among the states within 0.1 eV of the edge.", "Values are capped at 50 mₑ. A heavier mass is only rough, and the interpolation's noise can make it far too light.", "Coordinates of k are in the reciprocal axes of the conventional cell.", "The remaining notes are on the crystal's structure and ground state.", "The gap in r²SCAN is typically 20 to 30% too narrow, by our tests."], "structure": {"cell": {"a": 8.672, "b": 12.394, "c": 6.905, "beta": 115.72}, "sites": [["Rb", "4c", 0.1882, 0, 0.8412], ["Si", "4c", 0.0085, 0.3219, 0.2342], ["Si", "4c", 0.0215, 0.7145, 0.2322], ["Si", "4c", 0.2305, 0.1278, 0.3432], ["B", "4c", 0.238, 0.8924, 0.3468], ["O", "2a", 0, 0.3587, 0], ["O", "2a", 0, 0.6737, 0], ["O", "4c", 0.0485, 0.1915, 0.2619], ["O", "4c", 0.0716, 0.8381, 0.2874], ["O", "4c", 0.1607, 0.6897, 0.7638], ["O", "4c", 0.1607, 0.3887, 0.4188], ["O", "4c", 0.1677, 0.6345, 0.3976], ["O", "4c", 0.1761, 0.3425, 0.7722], ["O", "4c", 0.1923, 0.0051, 0.2716]], "relaxed_in": "r²SCAN", "starting_structure": "a guess, made by putting other elements into another crystal's structure, and relaxing or resizing it with learned potentials"}, "values": {"electron_mass_mₑ": 0.51, "electron_masses_by_direction_mₑ": {"at 18° from the normal to the ab plane": 0.49, "across that direction": 0.52}, "electron_density_of_states_mass_mₑ": 0.5, "effective_density_of_conduction_states_at_300_K_per_cm3": 9e+18, "conduction_bottom_at": "Γ", "distance_to_the_next_conduction_band_eV": 2.12, "hole_mass_mₑ": 6.6, "hole_masses_by_direction_mₑ": {"at 12° from c": 3.2, "at 12° from the normal to the bc plane": 7.0, "along b": "over 50"}, "hole_density_of_states_mass_mₑ": 8.8, "effective_density_of_valence_states_at_300_K_per_cm3": 6.6e+20, "valence_top_at": "zone-boundary point k = (0.5, 0.5, −0.5)", "distance_to_the_next_valence_band_eV": 0.12}, "ground_state": {"method": "r²SCAN", "program": "dft", "energy_above_hull_meV_per_atom": 1, "magnetic_order": "none"}, "notes_on_the_results": {"notes": ["Holes, whose edge lies at the zone-boundary point k = (0.5, 0.5, −0.5): 3.22 mₑ at 12° from c, 6.97 at 12° from the normal to the bc plane and 7400 along b, with a harmonic mean of 6.60. Their density-of-states mass, with all bands and valleys, is 8.83 mₑ. At the edge's own wavevector, the next band lies 0.26 eV lower. Among the states within 0.1 eV of the edge, that vertical distance falls to about 0.12 eV."]}, "run_times": {"this_property": ["r²SCAN single point with band energies, 5 runs (26 atoms, 36 k-points): from 20 s (bands at 153 k-points) to 71 s (bands at 320 k-points) on 16 vCPUs, summing to 3.5 min.", "r²SCAN single point with band energies, 2 runs (26 atoms, 36 k-points): 12 s (bands at 1 k-point) and 40 s (bands at 5 k-points) on 4 vCPUs.", "BoltzTraP2, band interpolation and Boltzmann transport (26 atoms, 4 bands, 447 irreducible k-points): 15 s on 4 vCPUs (AMD EPYC).", "Together these used 60 vCPU-minutes."]}}